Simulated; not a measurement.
{"material": "F-43m CdS(110) on I4/m Ba₂CaWO₆(112)", "family": "junctions of semiconductors and insulators", "design": {"substrate": "Ba2CaWO6", "film": "CdS F-43m", "fit": 1}, "method": "One abrupt interface between two stoichiometric slabs in vacuum, at 0 K, with the film strained to the substrate. Indices are on the axes of each space group's standard setting. Each crystal was relaxed beforehand in r²SCAN+rVV10 in VASP. The learned potential PET-MAD ranked its faces and endings, and with D3 chose the arrangement, and but for magnetic metals and some other magnets set the film's thinning and inner displacements and each slab's far face, which DFT holds as they are. r²SCAN+rVV10 in our DFT code (PAW, 480 eV, dipole correction) relaxed up to 6 Å on each side of the interface, and the same atoms of each slab alone, for up to three pairs of endings. The values are those of the pair with the highest work of separation less the cost of its two cuts, which is the potential's less what the bare slabs gain in DFT. Band edges are those of the unstrained bulk crystals in HSE06, plus any spin–orbit shift from r²SCAN in VASP, lined up by the atoms' potentials in each slab's middle, and followed to the interface along any field there.", "check_against_measurements": {"summary": "The valence offsets were compared with published measurements on 103 pairs, whatever face was measured, and the conduction offsets on 40, many of them derived from measured gaps. They were 0.91 and 0.93 eV off (root mean square). Half of the valence offsets were within 0.38 eV, but 19 missed by over 1 eV, and the worst by 3.9 eV. Sorted afterwards, those with a face that is said to be made neutral by a partly filled plane, or with a warning of a field, did no better than predicting no change, and those with a gap of over 6 eV were about 1.2 eV off. The work and the dipole are unchecked. About a fifth of the library was added after this comparison: most of its magnets, ordered alloys and semimetals, every crystal of over 24 atoms, and those with Pr, Nd or a noble gas.", "properties": {"valence offset": {"bar": "missed, with a mean error in a change of 0.92 eV, against a bar of 0.35 and 1.76 for predicting no change", "least_change_taken_as_resolved": "0.95 eV"}, "conduction offset": {"bar": "missed, with a mean error in a change of 0.70 eV, against a bar of 0.35 and 1.42 for predicting no change", "least_change_taken_as_resolved": "0.95 eV"}}}, "known_limit": "Our DFT code often warns that a k-mesh, which is shifted off Γ, lacks the crystal's symmetry. For 107 bulk crystals with that warning, the HSE06 gaps were within 0.1 eV of VASP's. Its effect on the slabs is untested.", "warnings": ["Nothing tests how far the two crystals would react in time, or whether this interface could be grown. Other faces, endings or oxygen contents can give very different values."], "caution": "Some of these results are doubtful; see the notes after them.", "substrate": {"formula": "Ba2CaWO6", "space_group": "I4/m", "lattice_lengths_A": [5.925, 5.925, 8.382], "face": "(112)", "cells_in_the_ending": 1, "outer_planes_before_relaxing": "O₂, Ba₂CaWO₂ at 1.6 Å, O₄ at 3.1 Å (the cut goes through a plane of O₄, and leaves it partly filled, with O₂)", "on_the_relaxed_bare_face": "each element's outermost atom lies at a depth of 0.0 Å for O, 0.9 Å for Ca, 1.0 Å for Ba and 1.3 Å for W", "hse06_gap_eV": 4.25, "r2scan_rvv10_gap_without_spin_orbit_coupling_eV": 3.27, "spin_orbit_coupling_included": true, "bare_ionisation_energy_eV": 7.08, "bare_electron_affinity_eV": 2.84}, "film": {"formula": "CdS", "space_group": "F-43m", "lattice_lengths_A": [5.862, 5.862, 5.862], "face": "(110)", "cells_in_the_ending": 1, "outer_planes_before_relaxing": "CdS, CdS at 2.1 Å", "on_the_relaxed_bare_face": "each element's outermost atom lies at a depth of 0.0 Å for S and 0.6 Å for Cd", "note": "The lattice lengths are the unstrained crystal's, and the bare levels the strained film's.", "hse06_gap_eV": 2.11, "r2scan_rvv10_gap_without_spin_orbit_coupling_eV": 1.5, "spin_orbit_coupling_included": true, "bare_ionisation_energy_eV": 6.69, "bare_electron_affinity_eV": 4.58}, "fit": "2 cells of CdS(110) on 1 of Ba₂CaWO₆(112), with [001] along [11-1], in 49.7 Å² and 114 atoms; the film is strained by +1.1% and +1.1% in the plane and −1.2% along its normal", "values": {"valence_offset_eV": 1.46, "conduction_offset_eV": -0.67, "work_of_separation_J_per_m2": 0.82, "shortest_distance_across_A": 2.16, "interface_dipole_eV": 1.07, "alignment": "straddling (type I), with the lower conduction edge in CdS and the higher valence edge in CdS"}, "standard_errors": {"work_of_separation_J_per_m2": 0.05, "valence_offset_eV": 0.41, "conduction_offset_eV": 0.41, "interface_dipole_eV": 0.13, "shortest_distance_across_A": 0.01}, "definitions": {"valence_offset_eV": "The film's valence edge less the substrate's.", "conduction_offset_eV": "The film's conduction edge less the substrate's.", "work_of_separation_J_per_m2": "The energy to part the interface into two relaxed slabs, with the film still strained.", "shortest_distance_across_A": "The shortest distance between an atom of the substrate and one of the film.", "interface_dipole_eV": "How far joining raises the film's levels against the substrate's, from where a common vacuum level puts them.", "standard_errors": "Rough allowances for tied endings, a field in a slab, charge in r²SCAN's bands or a semimetal's gap on the k-mesh. They aren't statistical, and leave out the method's own error."}, "search": ["the learned potential PET-MAD, with D3's dispersion, relaxed 32 placings of 2 pairs of endings, and has a work of separation of 0.82 J/m² for this one", "Ba₂CaWO₆ ends, before relaxing and in one cell of its face, in O₂, Ba₂CaWO₂ at 1.6 Å, O₄ at 3.1 Å (the cut goes through a plane of O₄, and leaves it partly filled, with O₂)", "CdS ends, before relaxing and in one cell of its face, in CdS, CdS at 2.1 Å"], "other_endings": ["in the same DFT with Ba₂CaWO₆ ending in O₂, Ba₂CaWO₂ at 1.4 Å, O₄ at 2.8 Å (the cut goes through a plane of O₄, and leaves it partly filled, with O₂), which ranks 0.06 J/m² behind: valence offset +0.64 eV, conduction offset −1.50 eV, dipole +0.80 eV and work of separation 0.72 J/m², with a bare ionisation energy of 6.52 eV for Ba₂CaWO₆ and Cd–O nearest across (its joined cell's furthest atom, of Cd, moved 0.87 Å)", "another pair of endings ties with the first, in this ranking or in the potential's alone, so its values could have come first"], "bonding": "shortest distance across 2.16 Å (Cd–O, the film's atom first); contacts within 1.17 times their covalent radii and 0.7 Å of both atoms' shortest: Cd–O 4.0 per nm² at 2.16–2.41 Å, S–Ba 4.0 per nm² at 3.44–3.45 Å", "structure": {"cell_A": [[5.926, 0.0, 0.0], [0.0, 8.379, 0.0], [0.0, 0.0, 56.0]], "symbols": "O O O Ba Ba Ca W O O O O O O Ba Ba Ca W O O O O O O Ba Ba Ca W O O O O O O Ba Ba Ca W O O O O O O Ba Ba Ca W O O O O O O Ba Ba Ca W O O O O O O Ba Ba Ca W O O O Cd S Cd S Cd S Cd S Cd S Cd S Cd S Cd S Cd S Cd S Cd S Cd S Cd S Cd S Cd S Cd S Cd S Cd S Cd S Cd S Cd S Cd S", "substrate_atoms": 70, "positions_from_the_learned_potential_A": [[2.26, 8.37, 6.81], [4.61, 4.2, 6.86], [0.14, 2.3, 7.99], [3.06, 6.35, 7.84], [3.06, 2.01, 7.83], [0.29, 8.37, 7.74], [5.86, 4.18, 8.16], [0.15, 6.07, 8.01], [4.9, 4.18, 9.68], [1.76, 4.17, 8.77], [4.31, 8.37, 9.46], [1.52, 0.03, 9.63], [2.95, 6.45, 10.85], [5.92, 1.96, 10.97], [0.0, 6.4, 10.97], [2.94, 4.19, 10.85], [2.96, 8.37, 10.84], [3.02, 1.92, 10.9], [1.61, 8.38, 12.25], [4.33, 8.32, 12.25], [1.36, 4.19, 12.49], [4.57, 4.24, 12.49], [5.89, 2.27, 13.81], [2.97, 6.28, 13.85], [2.97, 2.09, 13.85], [0.0, -0.0, 13.85], [0.0, 4.19, 13.85], [0.04, 6.11, 13.89], [4.57, 4.19, 15.21], [1.36, 4.14, 15.21], [4.32, -0.0, 15.45], [1.61, 0.05, 15.45], [2.93, 6.46, 16.77], [0.0, 2.09, 16.81], [0.0, 6.28, 16.81], [2.97, 4.19, 16.81], [2.97, -0.0, 16.81], [3.0, 1.92, 16.85], [1.61, -0.0, 18.17], [4.32, 8.32, 18.17], [1.36, 4.19, 18.42], [4.57, 4.24, 18.42], [5.89, 2.27, 19.74], [2.96, 6.28, 19.78], [2.96, 2.09, 19.78], [0.0, -0.0, 19.78], [0.0, 4.19, 19.78], [0.04, 6.11, 19.81], [4.57, 4.19, 21.13], [1.36, 4.14, 21.13], [4.32, -0.0, 21.38], [1.61, 0.05, 21.38], [2.91, 6.47, 22.73], [0.0, 1.95, 22.64], [0.0, 6.46, 22.65], [2.99, 4.2, 22.74], [2.98, 0.01, 22.79], [2.97, 1.93, 22.77], [1.62, 0.02, 24.17], [4.38, 8.36, 24.06], [0.96, 4.2, 23.82], [4.14, 4.21, 24.8], [5.74, 2.34, 25.54], [2.89, 6.39, 25.71], [2.9, 2.02, 25.71], [5.74, 0.01, 26.11], [0.06, 4.2, 25.36], [5.77, 6.07, 25.54], [1.46, 4.2, 26.54], [3.75, 0.01, 26.96], [2.13, 0.02, 48.56], [1.0, 2.11, 49.19], [5.5, 2.11, 47.13], [4.06, 0.01, 46.97], [2.53, 0.0, 44.93], [1.08, 2.1, 45.01], [5.54, 2.08, 42.94], [4.09, 8.37, 42.94], [2.58, 8.37, 40.89], [1.12, 2.08, 40.89], [5.54, 2.08, 38.84], [4.09, 8.37, 38.84], [2.58, 8.37, 36.79], [1.12, 2.08, 36.79], [5.54, 2.08, 34.75], [4.09, 8.37, 34.74], [2.45, 8.37, 32.79], [1.12, 2.15, 32.7], [5.54, 2.1, 30.62], [4.18, 0.0, 30.95], [2.82, 0.01, 28.91], [1.1, 1.87, 28.62], [2.13, 4.21, 48.56], [1.0, 6.3, 49.19], [5.5, 6.3, 47.13], [4.06, 4.2, 46.97], [2.53, 4.19, 44.93], [1.08, 6.29, 45.01], [5.54, 6.27, 42.94], [4.09, 4.18, 42.94], [2.58, 4.18, 40.89], [1.12, 6.27, 40.89], [5.54, 6.27, 38.84], [4.09, 4.18, 38.84], [2.58, 4.18, 36.79], [1.12, 6.27, 36.79], [5.54, 6.27, 34.75], [4.09, 4.18, 34.74], [2.67, 4.18, 32.63], [1.12, 6.22, 32.7], [5.54, 6.28, 30.63], [4.03, 4.19, 30.46], [1.95, 4.2, 28.89], [1.1, 6.52, 28.63]], "relaxed_positions_A": [[2.26, 8.37, 6.81], [4.61, 4.2, 6.86], [0.14, 2.3, 7.99], [3.06, 6.35, 7.84], [3.06, 2.01, 7.83], [0.29, 8.37, 7.74], [5.86, 4.18, 8.16], [0.15, 6.07, 8.01], [4.9, 4.18, 9.68], [1.76, 4.17, 8.77], [4.31, 8.37, 9.46], [1.52, 0.03, 9.63], [2.95, 6.45, 10.85], [5.92, 1.96, 10.97], [0.0, 6.4, 10.97], [2.94, 4.19, 10.85], [2.96, 8.37, 10.84], [3.02, 1.92, 10.9], [1.61, 8.38, 12.25], [4.33, 8.32, 12.25], [1.36, 4.19, 12.49], [4.57, 4.24, 12.49], [5.89, 2.27, 13.81], [2.97, 6.28, 13.85], [2.97, 2.09, 13.85], [0.0, 0.0, 13.85], [0.0, 4.19, 13.85], [0.04, 6.11, 13.89], [4.57, 4.19, 15.21], [1.36, 4.14, 15.21], [4.32, 0.0, 15.45], [1.61, 0.05, 15.45], [2.93, 6.46, 16.77], [0.0, 2.09, 16.81], [0.0, 6.28, 16.81], [2.97, 4.19, 16.81], [2.97, 0.0, 16.81], [3.0, 1.92, 16.85], [1.61, 0.0, 18.17], [4.32, 8.32, 18.17], [1.36, 4.19, 18.42], [4.57, 4.24, 18.42], [5.89, 2.27, 19.74], [2.96, 6.28, 19.78], [2.96, 2.09, 19.78], [0.0, 0.0, 19.78], [0.0, 4.19, 19.78], [0.04, 6.11, 19.81], [4.57, 4.19, 21.13], [1.36, 4.14, 21.13], [4.32, 0.0, 21.38], [1.61, 0.05, 21.38], [2.92, 6.47, 22.73], [0.0, 1.95, 22.65], [0.01, 6.46, 22.66], [2.99, 4.2, 22.74], [2.98, 0.01, 22.8], [2.97, 1.93, 22.78], [1.62, 0.01, 24.17], [4.38, 8.36, 24.06], [0.95, 4.2, 23.81], [4.13, 4.2, 24.81], [5.76, 2.33, 25.5], [2.9, 6.38, 25.71], [2.9, 2.02, 25.71], [5.74, 0.01, 26.14], [0.06, 4.2, 25.36], [5.77, 6.07, 25.51], [1.46, 4.19, 26.52], [3.72, 0.01, 26.95], [2.1, 0.03, 48.57], [0.96, 2.12, 49.2], [5.47, 2.12, 47.14], [4.03, 0.02, 46.98], [2.49, 0.01, 44.94], [1.04, 2.11, 45.02], [5.5, 2.09, 42.95], [4.05, 8.38, 42.95], [2.54, 8.38, 40.9], [1.09, 2.09, 40.9], [5.5, 2.09, 38.85], [4.05, 8.38, 38.85], [2.54, 8.38, 36.8], [1.09, 2.09, 36.8], [5.5, 2.09, 34.76], [4.05, 8.38, 34.75], [2.41, 8.38, 32.8], [1.08, 2.16, 32.71], [5.5, 2.09, 30.65], [4.12, 0.0, 30.93], [2.75, 0.01, 28.89], [1.02, 1.87, 28.59], [2.1, 4.22, 48.57], [0.96, 6.31, 49.2], [5.47, 6.31, 47.14], [4.03, 4.21, 46.98], [2.49, 4.2, 44.94], [1.04, 6.3, 45.02], [5.5, 6.28, 42.95], [4.05, 4.19, 42.95], [2.54, 4.19, 40.9], [1.09, 6.28, 40.9], [5.5, 6.28, 38.85], [4.05, 4.19, 38.85], [2.54, 4.19, 36.8], [1.09, 6.28, 36.8], [5.5, 6.28, 34.76], [4.05, 4.19, 34.75], [2.64, 4.19, 32.64], [1.08, 6.22, 32.71], [5.5, 6.29, 30.65], [3.99, 4.19, 30.45], [1.88, 4.19, 28.9], [1.02, 6.52, 28.6]], "largest_force_eV_per_A": 0.032}, "notes_on_the_results": {"warnings": ["Ba₂CaWO₆'s bare levels, and so the dipole, are those of its partly filled plane, and may be far from a real surface's. So may the line-up, where the crystals hardly bond."]}, "run_times": ["structure search with the learned potential PET-MAD and D3 (114 atoms): 431 s on 16 vCPUs (AMD EPYC).", "r²SCAN+rVV10 potentials and edges of a bulk crystal in our DFT code, 2 runs (2 to 10 atoms): 13 to 16 s each on 16 vCPUs (Intel Xeon).", "HSE06 band edges of a bulk crystal in our DFT code, 2 runs (2 to 10 atoms): 7 to 11 s each on 16 vCPUs (AMD EPYC, Intel Xeon).", "r²SCAN+rVV10 relaxation of a slab in our DFT code, 5 runs (44 to 114 atoms): 22 to 862 s each on 16 vCPUs (AMD EPYC, Intel Xeon).", "r²SCAN+rVV10 single point of a slab in our DFT code, 5 runs (44 to 114 atoms): 47 to 398 s each on 16 vCPUs (AMD EPYC, Intel Xeon)."]}